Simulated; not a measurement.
{"formula": "La2Ni9Zn", "space_group": "Cmmm", "property": "Bader charges", "method": {"name": "r²SCAN, with Bader's analysis of the density", "program": "our DFT code", "known_error": "In our tests on over 100 crystals, our DFT code's and VASP's mean charges of an element differed by 0.01 e in the median, and by about 0.3 e at most, in perchlorates, where our DFT code's match a calculation with all the electrons."}, "notes": ["A Bader charge is not an oxidation state: in a salt it's usually smaller, and in an alloy it also counts how the atoms share the space.", "Our own script averages the atoms' charges, and gives any maximum of the density on a bond between two like atoms of a non-metal or metalloid to those atoms.", "Electrons between the atoms, as in an electride, count as an atom's unless the density has a maximum there.", "The remaining notes are on the crystal's structure and ground state.", "r²SCAN can give a metal moments that are too large, or that the real one lacks, and can choose the wrong order."], "caution": "The crystal's structure or ground state is in some doubt; see the notes after the results.", "structure": {"cell": {"a": 4.972, "b": 8.628, "c": 7.964}, "sites": [["La", "4k", 0, 0, 0.2397], ["Ni", "2b", 0.5, 0, 0], ["Ni", "4e", 0.25, 0.25, 0], ["Ni", "4f", 0.25, 0.25, 0.5], ["Ni", "8n", 0, 0.3276, 0.2484], ["Zn", "2c", 0.5, 0, 0.5]], "relaxed_in": "r²SCAN", "starting_structure": "a guess, made by putting other elements into another crystal's structure, and relaxing or resizing it with learned potentials"}, "values": {"mean_charges_e": {"La": 1.43, "Ni": -0.32, "Zn": 0.02}, "mean_basin_volumes_Å3": {"La": 19.4, "Ni": 13.2, "Zn": 13.4}}, "ground_state": {"method": "r²SCAN", "program": "our DFT code", "energy_above_hull_meV_per_atom": 6, "magnetic_order": "ferromagnetic", "kind_of_order_is_decided_in_this_method": false}, "notes_on_the_results": {"notes": ["The remaining notes are on the crystal's structure and ground state.", "The magnetic order is undecided, since the lowest states are too close to rank with confidence."]}, "run_times": {"this_property": ["Our DFT code, r²SCAN single point with Bader charges (12 atoms, 600 k-points, spin-polarised): 68 s on 16 vCPUs (AMD EPYC)."]}}